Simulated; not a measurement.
{"series": "The ideal strength of wurtzite GaN in shear on (1 0 -1 0) along [-1 2 -1 0], by its share of Sc on Ga sites", "what_changes": "the guest's share, in an ordered cell", "about": "These values are gathered from the members' own records, and the series may have further members that aren't given here. A pair of members is compared in the methods that have both. The methods disagree on it if two put it in opposite orders, each by more than any stated margin, and it's otherwise too close to tell if one is within that margin. Signs are counted likewise. A percentage is null where the mean size is within the margin. Agreement between methods doesn't show that they're right.", "quantities": [{"quantity": "the peak stress, in GPa", "methods_and_checks": ["The ideal strength is the first peak of the true stress against the engineering strain, along a path that keeps the cell's periodicity and the symmetry that the load leaves. It is an upper bound for a crystal with no defects, and real ones usually fail far below it. But where a guest's first peak comes at under 65% of the strain of the pure host's, its path is followed on, and a clearly higher peak is given in its place, unless the cell keeps a strain of over 5% along the load, or a change in energy of over 0.2 eV, once it's unloaded from there. Each functional followed its own path in VASP 6.6.1 (a patched build), but any value of HSE06's is an estimate from a single point. Earlier instabilities were tested only in the pure host. Values of this sort haven't been checked against measurements."], "members": [{"member": "1 of 8 Ga sites", "r2SCAN": 13.8, "PBEsol": 12.7, "RPBE": 12.9, "HSE06": 14.1}, {"member": "1 of 6 Ga sites", "r2SCAN": 14.7, "PBEsol": 13.4, "RPBE": 13.7, "HSE06": 15.0}, {"member": "1 of 4 Ga sites", "note": "With no load, the cell is 0.16 eV lower if the guests' whole plane slides onto other sites, past a barrier. That is no longer wurtzite, and wasn't followed.", "r2SCAN": 13.7, "PBEsol": 12.8, "RPBE": 12.7, "HSE06": 14.1}, {"member": "1 of 2 Ga sites", "r2SCAN": 8.26, "PBEsol": 7.6, "RPBE": 8.16, "HSE06": 8.64}], "agreement": {"margin": 0.2, "all methods": {"on_each_member's_sign": {"agree": 4, "disagree": 0}, "on_each_pair's_order": {"agree": 5, "disagree": 0, "too_close_to_tell": 1}}, "PBEsol against r2SCAN": {"on_each_member's_sign": {"agree": 4, "disagree": 0}, "on_each_pair's_order": {"agree": 5, "disagree": 0, "too_close_to_tell": 1}, "mean_difference": -0.99, "mean_absolute_difference_as_percent_of_the_mean_size": 7.8, "mean_absolute_difference_in_changes_between_members_as_percent_of_their_mean_size": 10.9}, "RPBE against r2SCAN": {"on_each_member's_sign": {"agree": 4, "disagree": 0}, "on_each_pair's_order": {"agree": 5, "disagree": 0, "too_close_to_tell": 1}, "mean_difference": -0.75, "mean_absolute_difference_as_percent_of_the_mean_size": 5.9, "mean_absolute_difference_in_changes_between_members_as_percent_of_their_mean_size": 14.4}, "HSE06 against r2SCAN": {"on_each_member's_sign": {"agree": 4, "disagree": 0}, "on_each_pair's_order": {"agree": 5, "disagree": 0, "too_close_to_tell": 1}, "mean_difference": 0.345, "mean_absolute_difference_as_percent_of_the_mean_size": 2.7, "mean_absolute_difference_in_changes_between_members_as_percent_of_their_mean_size": 2.0}}}, {"quantity": "the peak stress's change from the pure host's, in per cent", "methods_and_checks": ["The ideal strength is the first peak of the true stress against the engineering strain, along a path that keeps the cell's periodicity and the symmetry that the load leaves. It is an upper bound for a crystal with no defects, and real ones usually fail far below it. But where a guest's first peak comes at under 65% of the strain of the pure host's, its path is followed on, and a clearly higher peak is given in its place, unless the cell keeps a strain of over 5% along the load, or a change in energy of over 0.2 eV, once it's unloaded from there. Each functional followed its own path in VASP 6.6.1 (a patched build), but any value of HSE06's is an estimate from a single point. Earlier instabilities were tested only in the pure host. Values of this sort haven't been checked against measurements."], "members": [{"member": "1 of 8 Ga sites", "r2SCAN": -33.2, "PBEsol": -33.6, "RPBE": -30.4}, {"member": "1 of 6 Ga sites", "r2SCAN": -28.9, "PBEsol": -30.1, "RPBE": -26.3}, {"member": "1 of 4 Ga sites", "note": "With no load, the cell is 0.16 eV lower if the guests' whole plane slides onto other sites, past a barrier. That is no longer wurtzite, and wasn't followed.", "r2SCAN": -33.6, "PBEsol": -33.4, "RPBE": -31.4}, {"member": "1 of 2 Ga sites", "r2SCAN": -60.1, "PBEsol": -60.4, "RPBE": -56.1}], "agreement": {"margin": 2.0, "all methods": {"on_each_member's_sign": {"agree": 4, "disagree": 0}, "on_each_pair's_order": {"agree": 5, "disagree": 0, "too_close_to_tell": 1}}, "PBEsol against r2SCAN": {"on_each_member's_sign": {"agree": 4, "disagree": 0}, "on_each_pair's_order": {"agree": 5, "disagree": 0, "too_close_to_tell": 1}, "mean_difference": -0.425, "mean_absolute_difference_as_percent_of_the_mean_size": 1.3, "mean_absolute_difference_in_changes_between_members_as_percent_of_their_mean_size": 4.6}, "RPBE against r2SCAN": {"on_each_member's_sign": {"agree": 4, "disagree": 0}, "on_each_pair's_order": {"agree": 5, "disagree": 0, "too_close_to_tell": 1}, "mean_difference": 2.9, "mean_absolute_difference_as_percent_of_the_mean_size": 7.4, "mean_absolute_difference_in_changes_between_members_as_percent_of_their_mean_size": 6.0}}}]}